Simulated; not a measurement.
{"formula": "Ca3SnI2", "space_group": "Immm", "property": "effective masses", "method": {"name": "r²SCAN+rVV10 without spin–orbit coupling or phonons, as the bare bands' conductivity masses, averaged over each edge's carriers at 300 K", "program": "The DFT code and BoltzTraP2 26.3.1"}, "notes": ["A carrier's mass is the harmonic mean over directions.", "The distance to the next band is the least at one k-point, among the states within 0.1 eV of the edge.", "Spin–orbit coupling on its heavy atoms can change the masses markedly.", "Coordinates of k are in the reciprocal axes of the conventional cell."], "caution": "Some of these results are doubtful; see the notes after them.", "values": {"electron_mass_mₑ": 0.36, "electron_masses_by_direction_mₑ": {"along a": 0.24, "along c": 0.34, "along b": 0.88}, "electron_density_of_states_mass_mₑ": 0.44, "effective_density_of_conduction_states_at_300_K_per_cm3": 7.2e+18, "conduction_bottom_at": "zone-boundary point k = (0, 0, 1)", "distance_to_the_next_conduction_band_eV": 0.64, "hole_mass_mₑ": 0.44, "hole_masses_by_direction_mₑ": {"along a": 0.18, "along b": 1.2, "along c": 2.0}, "hole_density_of_states_mass_mₑ": 0.67, "effective_density_of_valence_states_at_300_K_per_cm3": 1.4e+19, "valence_top_at": "Γ", "distance_to_the_next_valence_band_eV": 0.83}, "structure": {"cell": {"a": 4.659, "b": 6.265, "c": 14.235}, "sites": [["Ca", "2a", 0, 0, 0], ["Ca", "4i", 0, 0, 0.3621], ["Sn", "2d", 0.5, 0, 0.5], ["I", "4j", 0.5, 0, 0.1815]], "relaxed_in": "r²SCAN+rVV10", "starting_structure": "a guess, made by putting other elements into a known structure and scaling its cell"}, "ground_state": {"method": "r²SCAN+rVV10", "program": "dft", "energy_above_hull_meV_per_atom": 66, "magnetic_order": "none"}, "notes_on_the_results": {"notes": ["The gap of these bands, 0.25 eV, is well under HSE06's with spin–orbit coupling, 0.51, so a light band's mass is probably too light.", "The remaining notes are on the crystal's structure and ground state.", "In r²SCAN+rVV10, a gap as narrow as this crystal's is often half the real one, or less."], "on_the_method": {"known_error": "These bands' gap is far from HSE06's, which our tests don't cover, and a light band's mass can then be off by a factor of two or more."}}, "run_times": {"this_property": ["r²SCAN+rVV10 single point with band energies (6 atoms, 135 k-points, bands at 50 k-points): 16 s on 4 vCPUs (Intel Xeon).", "r²SCAN+rVV10 single point with band energies, 5 runs (6 atoms, 135 k-points): from 6 s (bands at 249 k-points) to 10 s (bands at 320 k-points) on 16 vCPUs (Intel Xeon), summing to 37 s.", "BoltzTraP2, band interpolation and Boltzmann transport (6 atoms, 3 bands, 684 irreducible k-points): 27 s on 4 vCPUs (AMD EPYC).", "Together these used 13 vCPU-minutes."]}}